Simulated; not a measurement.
{"material": "Fm-3m BaS(100) on I4/mmm Ba₂ZrO₄(001)", "family": "junctions of semiconductors and insulators", "design": {"substrate": "Ba2ZrO4", "film": "BaS", "fit": 1}, "method": "One abrupt interface between two stoichiometric slabs in vacuum, at 0 K, with the film strained to the substrate. Indices are on the axes of each space group's standard setting. Each crystal was relaxed beforehand in r²SCAN+rVV10 in VASP. The learned potential PET-MAD ranked its faces and endings, and with D3 chose the arrangement, and but for magnetic metals and some other magnets set the film's thinning and inner displacements and each slab's far face, which DFT holds as they are. r²SCAN+rVV10 in our DFT code (PAW, 480 eV, dipole correction) relaxed up to 6 Å on each side of the interface, and the same atoms of each slab alone, for up to three pairs of endings. The values are those of the pair with the highest work of separation less the cost of its two cuts, which is the potential's less what the bare slabs gain in DFT. Band edges are those of the unstrained bulk crystals in HSE06, plus any spin–orbit shift from r²SCAN in VASP, lined up by the atoms' potentials in each slab's middle, and followed to the interface along any field there.", "check_against_measurements": {"summary": "The valence offsets were compared with published measurements on 103 pairs, whatever face was measured, and the conduction offsets on 40, many of them derived from measured gaps. They were 0.91 and 0.93 eV off (root mean square). Half of the valence offsets were within 0.38 eV, but 19 missed by over 1 eV, and the worst by 3.9 eV. Sorted afterwards, those with a face that is said to be made neutral by a partly filled plane, or with a warning of a field, did no better than predicting no change, and those with a gap of over 6 eV were about 1.2 eV off. The work and the dipole are unchecked. About a fifth of the library was added after this comparison: most of its magnets, ordered alloys and semimetals, every crystal of over 24 atoms, and those with Pr, Nd or a noble gas.", "properties": {"valence offset": {"bar": "missed, with a mean error in a change of 0.92 eV, against a bar of 0.35 and 1.76 for predicting no change", "least_change_taken_as_resolved": "0.95 eV"}, "conduction offset": {"bar": "missed, with a mean error in a change of 0.70 eV, against a bar of 0.35 and 1.42 for predicting no change", "least_change_taken_as_resolved": "0.95 eV"}}}, "known_limit": "Our DFT code often warns that a k-mesh, which is shifted off Γ, lacks the crystal's symmetry. For 107 bulk crystals with that warning, the HSE06 gaps were within 0.1 eV of VASP's. Its effect on the slabs is untested.", "warnings": ["Nothing tests how far the two crystals would react in time, or whether this interface could be grown. Other faces, endings or oxygen contents can give very different values."], "substrate": {"formula": "Ba2ZrO4", "space_group": "I4/mmm", "lattice_lengths_A": [4.182, 4.182, 13.431], "face": "(001)", "cells_in_the_ending": 1, "outer_planes_before_relaxing": "BaO, ZrO₂ at 2.1 Å", "on_the_relaxed_bare_face": "each element's outermost atom lies at a depth of 0.0 Å for O, 0.1 Å for Ba and 2.1 Å for Zr", "hse06_gap_eV": 4.61, "r2scan_rvv10_gap_without_spin_orbit_coupling_eV": 3.61, "spin_orbit_coupling_included": true, "bare_ionisation_energy_eV": 4.75, "bare_electron_affinity_eV": 0.14}, "film": {"formula": "BaS", "space_group": "Fm-3m", "lattice_lengths_A": [6.388, 6.388, 6.388], "face": "(100)", "cells_in_the_ending": 1, "outer_planes_before_relaxing": "BaS, BaS at 3.2 Å", "on_the_relaxed_bare_face": "each element's outermost atom lies at a depth of 0.0 Å for S and 0.0 Å for Ba", "note": "The lattice lengths are the unstrained crystal's, and the bare levels the strained film's.", "hse06_gap_eV": 3.07, "r2scan_rvv10_gap_without_spin_orbit_coupling_eV": 2.5, "spin_orbit_coupling_included": true, "bare_ionisation_energy_eV": 5.17, "bare_electron_affinity_eV": 2.11}, "fit": "4 cells of BaS(100) on 5 of Ba₂ZrO₄(001), with [01-1] along [2-10], in 87.4 Å² and 153 atoms; the film is strained by +3.5% and +3.5% in the plane and −1.1% along its normal", "values": {"valence_offset_eV": 0.51, "conduction_offset_eV": -1.03, "work_of_separation_J_per_m2": 0.48, "shortest_distance_across_A": 2.77, "interface_dipole_eV": 0.93, "alignment": "straddling (type I), with the lower conduction edge in BaS and the higher valence edge in BaS"}, "standard_errors": {}, "definitions": {"valence_offset_eV": "The film's valence edge less the substrate's.", "conduction_offset_eV": "The film's conduction edge less the substrate's.", "work_of_separation_J_per_m2": "The energy to part the interface into two relaxed slabs, with the film still strained.", "shortest_distance_across_A": "The shortest distance between an atom of the substrate and one of the film.", "interface_dipole_eV": "How far joining raises the film's levels against the substrate's, from where a common vacuum level puts them."}, "search": ["the learned potential PET-MAD, with D3's dispersion, relaxed 32 placings, and has a work of separation of 0.51 J/m² for this one", "Ba₂ZrO₄ ends, before relaxing and in one cell of its face, in BaO, ZrO₂ at 2.1 Å", "BaS ends, before relaxing and in one cell of its face, in BaS, BaS at 3.2 Å"], "other_endings": [], "bonding": "shortest distance across 2.77 Å (Ba–O, the film's atom first); contacts within 1.17 times their covalent radii and 0.7 Å of both atoms' shortest: Ba–O 4.6 per nm² at 2.77–3.23 Å, S–Ba 3.4 per nm² at 3.13–3.57 Å, Ba–Ba 2.3 per nm² at 3.53–3.54 Å", "structure": {"cell_A": [[4.182, 8.363, 0.0], [-8.363, 4.182, 0.0], [0.0, 0.0, 50.4]], "symbols": "O Ba Zr O O Ba O O Ba Zr O O Ba O O Ba Zr O O Ba O O Ba Zr O O Ba O O Ba Zr O O Ba O O Ba Zr O O Ba O O Ba Zr O O Ba O O Ba Zr O O Ba O O Ba Zr O O Ba O O Ba Zr O O Ba O O Ba Zr O O Ba O O Ba Zr O O Ba O O Ba Zr O O Ba O O Ba Zr O O Ba O O Ba Zr O O Ba O Ba S Ba S Ba S Ba S Ba S Ba S Ba S Ba S Ba S Ba S Ba S Ba S Ba S Ba S Ba S Ba S Ba S Ba S Ba S Ba S Ba S Ba S Ba S Ba S", "substrate_atoms": 105, "positions_from_the_learned_potential_A": [[-4.19, 4.19, 7.07], [-2.09, 6.28, 7.18], [-4.18, 4.18, 9.13], [-2.1, 4.18, 9.13], [-4.19, 6.27, 9.14], [-2.09, 6.27, 11.14], [-4.19, 4.19, 11.28], [-2.09, 6.27, 13.74], [-4.18, 4.18, 13.88], [-2.09, 6.27, 15.86], [-4.18, 6.27, 15.86], [-2.09, 4.18, 15.86], [-4.18, 4.18, 17.85], [-2.09, 6.27, 17.98], [-4.19, 4.17, 20.5], [-2.05, 6.22, 20.58], [-4.15, 4.2, 22.64], [-2.07, 4.18, 22.64], [-4.22, 6.27, 22.47], [-2.0, 6.44, 24.56], [-4.03, 4.44, 24.75], [-4.19, 8.37, 7.07], [-2.09, 10.46, 7.18], [-4.18, 8.37, 9.13], [-2.1, 8.36, 9.13], [-4.19, 10.46, 9.14], [-2.09, 10.45, 11.14], [-4.19, 8.37, 11.28], [-2.09, 10.45, 13.74], [-4.18, 8.36, 13.88], [-2.09, 10.45, 15.86], [-4.18, 10.45, 15.86], [-2.09, 8.36, 15.86], [-4.18, 8.36, 17.85], [-2.09, 10.45, 17.98], [-4.29, 8.37, 20.35], [-2.07, 10.5, 20.57], [-4.14, 8.35, 22.45], [-2.08, 8.31, 22.32], [-4.17, 10.45, 22.48], [-2.24, 10.53, 24.51], [-3.95, 8.38, 24.48], [4.17, 8.37, 7.07], [-6.27, 6.28, 7.18], [-0.0, 0.0, 9.13], [-6.28, 4.18, 9.13], [-0.01, 2.09, 9.14], [-6.28, 6.27, 11.14], [-0.01, 0.01, 11.28], [-6.27, 6.27, 13.74], [0.0, 0.0, 13.88], [-6.27, 6.27, 15.86], [0.0, 2.09, 15.86], [-6.27, 4.18, 15.86], [0.0, 0.0, 17.85], [-6.27, 6.27, 17.98], [-8.34, 4.2, 20.48], [-6.29, 6.26, 20.59], [4.13, 8.36, 22.62], [-6.28, 4.2, 22.78], [-0.0, 2.06, 22.61], [-6.1, 6.28, 24.55], [3.84, 8.13, 24.69], [-0.01, 4.19, 7.07], [2.09, 6.28, 7.18], [-0.0, 4.18, 9.13], [2.09, 4.18, 9.13], [-0.01, 6.27, 9.14], [2.09, 6.27, 11.14], [-0.01, 4.19, 11.28], [2.09, 6.27, 13.74], [0.0, 4.18, 13.88], [2.09, 6.27, 15.86], [-0.0, 6.27, 15.86], [2.09, 4.18, 15.86], [0.0, 4.18, 17.85], [2.09, 6.27, 17.98], [0.01, 4.2, 20.53], [2.07, 6.27, 20.58], [0.01, 4.14, 22.67], [-6.26, 8.36, 22.61], [0.02, 6.26, 22.77], [2.17, 6.04, 24.53], [0.18, 3.93, 24.78], [-0.01, 8.37, 7.07], [-2.09, 2.09, 7.18], [-0.0, 8.37, 9.13], [2.09, 8.36, 9.13], [-0.01, 10.46, 9.14], [-2.09, 2.09, 11.14], [-0.01, 8.37, 11.28], [-2.09, 2.09, 13.74], [0.0, 8.36, 13.88], [-2.09, 2.09, 15.86], [0.0, 10.45, 15.86], [2.09, 8.36, 15.86], [0.0, 8.36, 17.85], [-2.09, 2.09, 17.98], [0.06, 8.34, 20.45], [-2.1, 2.08, 20.6], [-0.02, 8.39, 22.59], [2.05, 8.39, 22.55], [-4.2, 2.13, 22.59], [-2.16, 2.03, 24.6], [-0.3, 8.61, 24.65], [-0.43, 6.26, 43.32], [-3.56, 5.22, 43.33], [-3.56, 5.22, 40.24], [-0.43, 6.27, 40.24], [-0.43, 6.27, 37.06], [-3.56, 5.22, 37.06], [-3.56, 5.22, 33.9], [-0.43, 6.27, 33.9], [-0.45, 6.25, 30.74], [-3.58, 5.21, 30.71], [-3.72, 5.01, 27.52], [-0.58, 6.28, 27.59], [-2.52, 2.08, 43.32], [-1.47, 9.4, 43.33], [-1.47, 9.4, 40.24], [-2.52, 2.09, 40.24], [-2.52, 2.08, 37.06], [-1.47, 9.4, 37.06], [-1.47, 9.4, 33.9], [-2.52, 2.08, 33.9], [-2.49, 2.1, 30.8], [-1.46, 9.38, 30.73], [-1.31, 9.22, 27.69], [-2.49, 2.05, 27.7], [-4.61, 8.35, 43.32], [0.62, 3.12, 43.33], [0.62, 3.13, 40.24], [-4.61, 8.36, 40.24], [-4.61, 8.36, 37.06], [0.62, 3.13, 37.06], [0.62, 3.13, 33.9], [-4.61, 8.36, 33.9], [-4.65, 8.34, 30.69], [0.6, 3.15, 30.72], [0.47, 3.43, 27.51], [-4.85, 8.45, 27.56], [-6.7, 4.17, 43.32], [2.71, 7.31, 43.33], [2.71, 7.31, 40.24], [-6.7, 4.18, 40.24], [-6.7, 4.18, 37.06], [2.71, 7.31, 37.06], [2.71, 7.31, 33.9], [-6.7, 4.18, 33.9], [-6.66, 4.19, 30.73], [2.74, 7.34, 30.74], [2.99, 7.47, 27.68], [-6.59, 4.02, 27.56]], "relaxed_positions_A": [[-4.19, 4.19, 7.07], [-2.09, 6.28, 7.18], [-4.18, 4.18, 9.13], [-2.1, 4.18, 9.13], [-4.19, 6.27, 9.14], [-2.09, 6.27, 11.14], [-4.19, 4.19, 11.28], [-2.09, 6.27, 13.74], [-4.18, 4.18, 13.88], [-2.09, 6.27, 15.86], [-4.18, 6.27, 15.86], [-2.09, 4.18, 15.86], [-4.18, 4.18, 17.85], [-2.09, 6.27, 17.98], [-4.2, 4.17, 20.51], [-2.05, 6.22, 20.58], [-4.15, 4.2, 22.64], [-2.07, 4.18, 22.64], [-4.22, 6.27, 22.49], [-2.01, 6.44, 24.56], [-4.03, 4.44, 24.76], [-4.19, 8.37, 7.07], [-2.09, 10.46, 7.18], [-4.18, 8.37, 9.13], [-2.1, 8.36, 9.13], [-4.19, 10.46, 9.14], [-2.09, 10.45, 11.14], [-4.19, 8.37, 11.28], [-2.09, 10.45, 13.74], [-4.18, 8.36, 13.88], [-2.09, 10.45, 15.86], [-4.18, 10.45, 15.86], [-2.09, 8.36, 15.86], [-4.18, 8.36, 17.85], [-2.09, 10.45, 17.98], [-4.28, 8.37, 20.36], [-2.07, 10.5, 20.58], [-4.15, 8.35, 22.46], [-2.08, 8.32, 22.35], [-4.17, 10.45, 22.49], [-2.24, 10.52, 24.52], [-3.98, 8.38, 24.48], [4.17, 8.37, 7.07], [-6.27, 6.28, 7.18], [-0.0, 0.0, 9.13], [-6.28, 4.18, 9.13], [-0.01, 2.09, 9.14], [-6.28, 6.27, 11.14], [-0.01, 0.01, 11.28], [-6.27, 6.27, 13.74], [0.0, 0.0, 13.88], [-6.27, 6.27, 15.86], [0.0, 2.09, 15.86], [-6.27, 4.18, 15.86], [0.0, 0.0, 17.85], [-6.27, 6.27, 17.98], [-8.35, 4.21, 20.49], [-6.29, 6.26, 20.59], [4.13, 8.36, 22.63], [-6.29, 4.19, 22.76], [0.0, 2.06, 22.62], [-6.11, 6.29, 24.55], [3.85, 8.14, 24.7], [-0.01, 4.19, 7.07], [2.09, 6.28, 7.18], [-0.0, 4.18, 9.13], [2.09, 4.18, 9.13], [-0.01, 6.27, 9.14], [2.09, 6.27, 11.14], [-0.01, 4.19, 11.28], [2.09, 6.27, 13.74], [0.0, 4.18, 13.88], [2.09, 6.27, 15.86], [0.0, 6.27, 15.86], [2.09, 4.18, 15.86], [0.0, 4.18, 17.85], [2.09, 6.27, 17.98], [-0.0, 4.2, 20.53], [2.07, 6.28, 20.59], [0.0, 4.14, 22.66], [-6.26, 8.36, 22.6], [0.02, 6.26, 22.76], [2.16, 6.05, 24.53], [0.17, 3.93, 24.78], [-0.01, 8.37, 7.07], [-2.09, 2.09, 7.18], [-0.0, 8.37, 9.13], [2.09, 8.36, 9.13], [-0.01, 10.46, 9.14], [-2.09, 2.09, 11.14], [-0.01, 8.37, 11.28], [-2.09, 2.09, 13.74], [0.0, 8.36, 13.88], [-2.09, 2.09, 15.86], [0.0, 10.45, 15.86], [2.09, 8.36, 15.86], [0.0, 8.36, 17.85], [-2.09, 2.09, 17.98], [0.05, 8.35, 20.46], [-2.1, 2.08, 20.61], [-0.02, 8.39, 22.6], [2.05, 8.39, 22.56], [-4.2, 2.13, 22.6], [-2.16, 2.04, 24.59], [-0.29, 8.59, 24.67], [-0.42, 6.26, 43.32], [-3.56, 5.21, 43.33], [-3.55, 5.22, 40.24], [-0.43, 6.27, 40.24], [-0.42, 6.27, 37.06], [-3.56, 5.22, 37.06], [-3.56, 5.22, 33.9], [-0.42, 6.27, 33.9], [-0.43, 6.25, 30.74], [-3.57, 5.21, 30.72], [-3.71, 5.01, 27.5], [-0.59, 6.27, 27.6], [-2.51, 2.08, 43.32], [-1.47, 9.4, 43.33], [-1.46, 9.4, 40.24], [-2.52, 2.08, 40.24], [-2.51, 2.08, 37.06], [-1.47, 9.4, 37.06], [-1.47, 9.4, 33.9], [-2.51, 2.08, 33.9], [-2.49, 2.1, 30.79], [-1.45, 9.37, 30.74], [-1.3, 9.22, 27.67], [-2.49, 2.05, 27.7], [-4.6, 8.35, 43.32], [0.62, 3.12, 43.33], [0.63, 3.13, 40.24], [-4.61, 8.36, 40.24], [-4.6, 8.36, 37.06], [0.62, 3.13, 37.06], [0.62, 3.13, 33.9], [-4.6, 8.36, 33.9], [-4.63, 8.34, 30.68], [0.6, 3.14, 30.73], [0.47, 3.43, 27.49], [-4.85, 8.46, 27.58], [-6.69, 4.17, 43.32], [2.71, 7.31, 43.33], [2.72, 7.31, 40.24], [-6.7, 4.18, 40.24], [-6.69, 4.17, 37.06], [2.71, 7.31, 37.06], [2.71, 7.31, 33.9], [-6.69, 4.17, 33.9], [-6.66, 4.2, 30.73], [2.74, 7.34, 30.73], [3.01, 7.49, 27.65], [-6.58, 4.01, 27.57]], "largest_force_eV_per_A": 0.065}, "notes_on_the_results": {"warnings": ["In the slab of BaS, the elements' potentials have shifted from the bulk's by amounts that differ by 0.26 eV, and their mean places its edges."]}, "run_times": ["structure search with the learned potential PET-MAD and D3 (153 atoms): 246 s on 16 vCPUs (AMD EPYC).", "r²SCAN+rVV10 potentials and edges of a bulk crystal in our DFT code, 2 runs (2 to 7 atoms): 5 to 8 s each on 16 vCPUs (AMD EPYC).", "HSE06 band edges of a bulk crystal in our DFT code, 2 runs (2 to 7 atoms): 8 to 9 s each on 16 vCPUs (AMD EPYC).", "r²SCAN+rVV10 relaxation of a slab in our DFT code, 3 runs (48 to 153 atoms): 31 to 209 s each on 16 vCPUs (AMD EPYC).", "r²SCAN+rVV10 single point of a slab in our DFT code, 3 runs (48 to 153 atoms): 14 to 92 s each on 16 vCPUs (AMD EPYC)."]}